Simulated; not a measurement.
{"series": "O replaced by 2 Cl, on bare rutile SnO₂(110)", "what_changes": "the coverage", "about": "These values are gathered from the members' own records, and the series may have further members that aren't given here. A pair of members is compared in the methods that have both. The methods disagree on it if two put it in opposite orders, each by more than any stated margin, and it's otherwise too close to tell if one is within that margin. Signs are counted likewise. A percentage is null where the mean size is within the margin. Agreement between methods doesn't show that they're right.", "quantities": [{"quantity": "the mean energy of O(surface) + 2 HCl(g) → 2 Cl(surface) + H₂O(g), in eV", "methods_and_checks": ["r²SCAN+rVV10, on the lowest structures that a search on learned potentials and DFT's relaxations found. A mean or a change counts from the starting surface. RPBE, rev-vdW-DF2 and HSE06 are single points on the r²SCAN+rVV10 structures and lattice, and of those only rev-vdW-DF2 has dispersion. The cell keeps the untreated lattice, so a modified layer can be strained. Energies have no zero-point, thermal or spin–orbit terms, and none is a barrier. These values haven't been checked against measurements."], "members": [{"member": "0.8 per nm², or 1/6 for each (1×1) cell of the unreconstructed face", "note": "The added atoms lie on the surface, and break none of its back bonds.", "r²SCAN+rVV10": -2.33, "RPBE": -1.35, "rev-vdW-DF2": -1.99, "HSE06": -2.02}, {"member": "1.6 per nm², or 1/3 for each (1×1) cell of the unreconstructed face", "note": "The added atoms lie on the surface, and break none of its back bonds.", "r²SCAN+rVV10": -2.36, "RPBE": -1.33, "rev-vdW-DF2": -2.01, "HSE06": -2.04}, {"member": "2.3 per nm², or 1/2 for each (1×1) cell of the unreconstructed face", "note": "The added atoms lie on the surface, and break none of its back bonds.", "r²SCAN+rVV10": -2.29, "RPBE": -1.31, "rev-vdW-DF2": -1.96, "HSE06": -1.96}, {"member": "3.1 per nm², or 2/3 for each (1×1) cell of the unreconstructed face", "note": "The added atoms lie on the surface, and break none of its back bonds.", "r²SCAN+rVV10": -2.09, "RPBE": -1.11, "rev-vdW-DF2": -1.79, "HSE06": -1.75}, {"member": "4.7 per nm², or 1 for each (1×1) cell of the unreconstructed face", "note": "The added atoms lie on the surface, and break none of its back bonds. Its own record lists a doubt.", "r²SCAN+rVV10": -1.77, "RPBE": -0.72, "rev-vdW-DF2": -1.5, "HSE06": -1.42}, {"member": "7.0 per nm², or 3/2 for each (1×1) cell of the unreconstructed face", "note": "Back bonds broken in the cell, besides those of the atoms that were exchanged: 1. Added atoms that lie beneath a neighbour: 3. Atoms other than H, N, O, S and halogens that lie over 1.2 Å from the starting places that they best match: 1 Sn (up to 5.6 Å; 1 lifted by over 1.5 Å, and at most 4.3).", "r²SCAN+rVV10": -0.96, "RPBE": -0.21, "rev-vdW-DF2": -0.83, "HSE06": -0.7}], "agreement": {"margin": 0.03, "all methods": {"on_each_member's_sign": {"agree": 6, "disagree": 0}, "on_each_pair's_order": {"agree": 12, "disagree": 0, "too_close_to_tell": 3}}, "RPBE against r²SCAN+rVV10": {"on_each_member's_sign": {"agree": 6, "disagree": 0}, "on_each_pair's_order": {"agree": 13, "disagree": 0, "too_close_to_tell": 2}, "mean_difference": 0.962, "mean_absolute_difference_as_percent_of_the_mean_size": 48.9, "mean_absolute_difference_in_changes_between_members_as_percent_of_their_mean_size": 18.6}, "rev-vdW-DF2 against r²SCAN+rVV10": {"on_each_member's_sign": {"agree": 6, "disagree": 0}, "on_each_pair's_order": {"agree": 13, "disagree": 0, "too_close_to_tell": 2}, "mean_difference": 0.287, "mean_absolute_difference_as_percent_of_the_mean_size": 14.6, "mean_absolute_difference_in_changes_between_members_as_percent_of_their_mean_size": 15.1}, "HSE06 against r²SCAN+rVV10": {"on_each_member's_sign": {"agree": 6, "disagree": 0}, "on_each_pair's_order": {"agree": 14, "disagree": 0, "too_close_to_tell": 1}, "mean_difference": 0.318, "mean_absolute_difference_as_percent_of_the_mean_size": 16.2, "mean_absolute_difference_in_changes_between_members_as_percent_of_their_mean_size": 6.2}}}, {"quantity": "the rise of the vacuum level over the slab's inside, in eV", "methods_and_checks": [{"for": ["0.8 per nm², or 1/6 for each (1×1) cell of the unreconstructed face", "1.6 per nm², or 1/3 for each (1×1) cell of the unreconstructed face", "2.3 per nm², or 1/2 for each (1×1) cell of the unreconstructed face", "3.1 per nm², or 2/3 for each (1×1) cell of the unreconstructed face", "4.7 per nm², or 1 for each (1×1) cell of the unreconstructed face"], "about": "r²SCAN+rVV10, on the lowest structures that a search on learned potentials and DFT's relaxations found. A mean or a change counts from the starting surface. RPBE, rev-vdW-DF2 and HSE06 are single points on the r²SCAN+rVV10 structures and lattice, and of those only rev-vdW-DF2 has dispersion. The cell keeps the untreated lattice, so a modified layer can be strained. Energies have no zero-point, thermal or spin–orbit terms, and none is a barrier. These values haven't been checked against measurements."}, {"for": ["7.0 per nm², or 3/2 for each (1×1) cell of the unreconstructed face"], "about": "r²SCAN+rVV10, on the lowest structures that a search on learned potentials and DFT's relaxations found. A mean or a change counts from the starting surface. RPBE, rev-vdW-DF2 and HSE06 are single points on the r²SCAN+rVV10 structures and lattice, and of those only rev-vdW-DF2 has dispersion. The cell keeps the untreated lattice, so a modified layer can be strained. Energies have no zero-point, thermal or spin–orbit terms, and none is a barrier. These values haven't been checked against measurements. A rebuilt layer's shift of levels depends on the structure that its search ended in, which all the methods share. In 76 such layers a second search moved it by a mean 22% (0.24 eV) in r²SCAN+rVV10, and by up to 2 eV, with a change of sign. It moved 78 plain overlayers' shifts by a mean 4%, and seven of those by 0.05 to 0.5 eV."}], "members": [{"member": "0.8 per nm², or 1/6 for each (1×1) cell of the unreconstructed face", "r²SCAN+rVV10": 0.18, "RPBE": 0.2, "rev-vdW-DF2": 0.16, "HSE06": 0.17}, {"member": "1.6 per nm², or 1/3 for each (1×1) cell of the unreconstructed face", "r²SCAN+rVV10": 0.28, "RPBE": 0.33, "rev-vdW-DF2": 0.27, "HSE06": 0.27}, {"member": "2.3 per nm², or 1/2 for each (1×1) cell of the unreconstructed face", "r²SCAN+rVV10": 0.36, "RPBE": 0.44, "rev-vdW-DF2": 0.34, "HSE06": 0.34}, {"member": "3.1 per nm², or 2/3 for each (1×1) cell of the unreconstructed face", "r²SCAN+rVV10": 0.39, "RPBE": 0.47, "rev-vdW-DF2": 0.36, "HSE06": 0.37}, {"member": "4.7 per nm², or 1 for each (1×1) cell of the unreconstructed face", "note": "Its own record lists a doubt.", "r²SCAN+rVV10": 0.29, "RPBE": 0.11, "rev-vdW-DF2": -0.17, "HSE06": 0.32}, {"member": "7.0 per nm², or 3/2 for each (1×1) cell of the unreconstructed face", "r²SCAN+rVV10": 0.68, "RPBE": 0.65, "rev-vdW-DF2": 0.39, "HSE06": 0.66}], "agreement": {"margin": 0.03, "all methods": {"on_each_member's_sign": {"agree": 5, "disagree": 1}, "on_each_pair's_order": {"agree": 10, "disagree": 2, "too_close_to_tell": 3}}, "RPBE against r²SCAN+rVV10": {"on_each_member's_sign": {"agree": 6, "disagree": 0}, "on_each_pair's_order": {"agree": 12, "disagree": 1, "too_close_to_tell": 2}, "mean_difference": 0.00333, "mean_absolute_difference_as_percent_of_the_mean_size": 20.2, "mean_absolute_difference_in_changes_between_members_as_percent_of_their_mean_size": 57.2}, "rev-vdW-DF2 against r²SCAN+rVV10": {"on_each_member's_sign": {"agree": 5, "disagree": 1}, "on_each_pair's_order": {"agree": 11, "disagree": 1, "too_close_to_tell": 3}, "mean_difference": -0.138, "mean_absolute_difference_as_percent_of_the_mean_size": 38.1, "mean_absolute_difference_in_changes_between_members_as_percent_of_their_mean_size": 105.9}, "HSE06 against r²SCAN+rVV10": {"on_each_member's_sign": {"agree": 6, "disagree": 0}, "on_each_pair's_order": {"agree": 12, "disagree": 0, "too_close_to_tell": 3}, "mean_difference": -0.00833, "mean_absolute_difference_as_percent_of_the_mean_size": 5.0, "mean_absolute_difference_in_changes_between_members_as_percent_of_their_mean_size": 10.0}}}, {"quantity": "the mean energy of O(surface) + 2 HCl(g) → 2 Cl(surface) + H₂O(g), with the RPA, in eV", "methods_and_checks": ["r²SCAN+rVV10, as for the other mean energy. The RPA is exact exchange and the random-phase approximation's correlation on PBEsol's orbitals, in the DFT code, as single points without spin on the r²SCAN+rVV10 structures, and rSE adds renormalised single excitations. The slabs have one shifted k-point, or 2×2 where that needed a large correction, and 10 Å or more of vacuum, and the response a cutoff of 200 eV, with the DFT code's own corrections for the mesh and that cutoff. A 2×2 mesh moved three such energies by at most 2%, and six with large corrections by 1 to 22% (about 0.02 eV at most). 400 eV moved three on Si(100) by about 1%. These values haven't been checked against measurements."], "members": [{"member": "0.8 per nm², or 1/6 for each (1×1) cell of the unreconstructed face", "r²SCAN+rVV10": -2.33, "RPA": -2.08, "RPA+rSE": -1.89}, {"member": "1.6 per nm², or 1/3 for each (1×1) cell of the unreconstructed face", "r²SCAN+rVV10": -2.36, "RPA": -2.13, "RPA+rSE": -1.92}, {"member": "2.3 per nm², or 1/2 for each (1×1) cell of the unreconstructed face", "r²SCAN+rVV10": -2.29, "RPA": -2.03, "RPA+rSE": -1.85}, {"member": "3.1 per nm², or 2/3 for each (1×1) cell of the unreconstructed face", "r²SCAN+rVV10": -2.09, "RPA": -1.84, "RPA+rSE": -1.7}], "agreement": {"margin": 0.03, "all methods": {"on_each_member's_sign": {"agree": 4, "disagree": 0}, "on_each_pair's_order": {"agree": 5, "disagree": 0, "too_close_to_tell": 1}}, "RPA against r²SCAN+rVV10": {"on_each_member's_sign": {"agree": 4, "disagree": 0}, "on_each_pair's_order": {"agree": 5, "disagree": 0, "too_close_to_tell": 1}, "mean_difference": 0.247, "mean_absolute_difference_as_percent_of_the_mean_size": 10.9, "mean_absolute_difference_in_changes_between_members_as_percent_of_their_mean_size": 10.6}, "RPA+rSE against r²SCAN+rVV10": {"on_each_member's_sign": {"agree": 4, "disagree": 0}, "on_each_pair's_order": {"agree": 5, "disagree": 0, "too_close_to_tell": 1}, "mean_difference": 0.427, "mean_absolute_difference_as_percent_of_the_mean_size": 18.9, "mean_absolute_difference_in_changes_between_members_as_percent_of_their_mean_size": 17.6}}}, {"quantity": "the energy to take off SnCl₄(g), in eV", "methods_and_checks": ["r²SCAN+rVV10. Each value is one local removal from the lowest structure that a search found, with ligands from within 5 Å. What stays behind was only relaxed, so a value is an upper bound, and can jump by several eV between members with the atom that was within reach and how well its hole heals. All the methods share those structures, so their agreement doesn't make such a jump a trend in etching. None has been checked against a measurement. RPBE, rev-vdW-DF2 and HSE06 are single points on the r²SCAN+rVV10 structures and lattice, and of those only rev-vdW-DF2 has dispersion. The cell keeps the untreated lattice, so a modified layer can be strained. Energies have no zero-point, thermal or spin–orbit terms, and none is a barrier."], "members": [{"member": "2.3 per nm², or 1/2 for each (1×1) cell of the unreconstructed face", "note": "Bonds cut: 5 Sn–O and 6 Sn–Cl. It had 1 of its 4 ligands, and took 3 from other atoms.", "r²SCAN+rVV10": 9.14, "RPBE": 4.58, "rev-vdW-DF2": 7.55, "HSE06": 7.35}, {"member": "3.1 per nm², or 2/3 for each (1×1) cell of the unreconstructed face", "note": "Bonds cut: 4 Sn–O and 4 Sn–Cl. It had 2 of its 4 ligands, and took 2 from other atoms.", "r²SCAN+rVV10": 5.12, "RPBE": 1.17, "rev-vdW-DF2": 3.94, "HSE06": 3.36}, {"member": "4.7 per nm², or 1 for each (1×1) cell of the unreconstructed face", "note": "Bonds cut: 4 Sn–Cl and 4 Sn–O. It had 2 of its 4 ligands, and took 2 from other atoms. Its own record lists a doubt.", "r²SCAN+rVV10": 4.56, "RPBE": 0.06, "rev-vdW-DF2": 3.39, "HSE06": 2.74}, {"member": "7.0 per nm², or 3/2 for each (1×1) cell of the unreconstructed face", "note": "Bonds cut: 2 Sn–Cl. It had 4 of its 4 ligands already.", "r²SCAN+rVV10": 0.27, "RPBE": -1.14, "rev-vdW-DF2": 0.14, "HSE06": -0.56}], "agreement": {"margin": 0.03, "all methods": {"on_each_member's_sign": {"agree": 3, "disagree": 1}, "on_each_pair's_order": {"agree": 6, "disagree": 0}}, "RPBE against r²SCAN+rVV10": {"on_each_member's_sign": {"agree": 3, "disagree": 1}, "on_each_pair's_order": {"agree": 6, "disagree": 0}, "mean_difference": -3.6, "mean_absolute_difference_as_percent_of_the_mean_size": 75.5, "mean_absolute_difference_in_changes_between_members_as_percent_of_their_mean_size": 36.8}, "rev-vdW-DF2 against r²SCAN+rVV10": {"on_each_member's_sign": {"agree": 4, "disagree": 0}, "on_each_pair's_order": {"agree": 6, "disagree": 0}, "mean_difference": -1.02, "mean_absolute_difference_as_percent_of_the_mean_size": 21.3, "mean_absolute_difference_in_changes_between_members_as_percent_of_their_mean_size": 16.2}, "HSE06 against r²SCAN+rVV10": {"on_each_member's_sign": {"agree": 3, "disagree": 1}, "on_each_pair's_order": {"agree": 6, "disagree": 0}, "mean_difference": -1.55, "mean_absolute_difference_as_percent_of_the_mean_size": 32.5, "mean_absolute_difference_in_changes_between_members_as_percent_of_their_mean_size": 11.0}}}]}